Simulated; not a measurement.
{"property": "how strain changes a point defect's energies", "host": "wurtzite GaN", "formula": "GaN", "defect": "Cd on a site of Ga paired with O on a site of N", "symbol": "Cd_Ga–O_N", "method": "Plane-wave PAW DFT, in a supercell of 156 sites with one k-point away from Γ, Gaussian smearing of 0.01 eV and no symmetry, at 0 K and without vibrations, dispersion or spin–orbit coupling. Each charge starts from its own lowest site, structure and spin, which a search of many sites, rebonded shapes and random moves had found in r²SCAN and HSE06, without strain and with an older build. HSE06 relaxed the atoms to 0.005 eV/Å without strain, and to 0.01 at each strain of the series. DD-r²SCAN and r²SCAN each moved the atoms again, without strain. Each method has its own lattice and elastic constants, and its cutoff's middle is 510 eV in HSE06, 570 eV in DD-r²SCAN and 570 eV in r²SCAN. DD-r²SCAN is a dielectric-dependent global hybrid on r²SCAN, whose 18.4% of exact exchange is the inverse of r²SCAN's optical permittivity. G₀W₀ gives only the slope of the host's gap, on r²SCAN's orbitals and lattice and among 6×6×2 k-points, and warned that its gap or screening isn't converged. Each relaxed cell was searched for lower electronic states. A strained one starts from the unstrained structure and magnetic order, so another form may come lower under strain. Dipoles come from the stress less the perfect supercell's, averaged over the defect's own symmetry.", "known_error": "Against measurements, and as a share of their mean size, HSE06 missed the volumes of 12 dopants in Si, Ge, GaAs and diamond by 20% on average, the pressure shifts of 16 levels in Si, Ge, GaAs and InP by 19%, and the traceless dipoles of 6 defects in Si and diamond by 26%, with every clear sign right. Most of those levels' shifts are largely the band's own. No other host was checked, and so no oxide or nitride.", "definitions": "Strain and stress are positive in tension. The conventional cell's a lies along x and its b in the plane of x and y, and tensors are listed as xx, yy, zz, yz, xz and xy. The elastic dipole is minus the formation energy's slope in the strain, with the atoms' chemical potentials fixed. The relaxation volume is that energy's slope in the pressure, where 1 Å³ is 6.24 meV/GPa. It's the crystal's change of volume at a fixed number of sites. An atom's listed neighbours are only its nearest, and may leave out bonds that are over about a tenth longer. Under biaxial strain the crystal is a film on the named plane with a free face, and under uniaxial stress a bar along the named direction with free sides, both by linear elasticity. Slopes are for the printed orientation under each equivalent plane or direction. The series takes at each sign the one that lowers the energy most, as if the defect could turn. The values hold only for the printed form and its copies under the host's symmetry. Any form on an unlike site or along an unlike bond (basal instead of along c, or the reverse) wasn't strained, though it can lie close in energy and have slopes of the other sign.", "notes": [], "host_crystal": {"space_group": "P6_3mc", "a_b_c_Å": {"HSE06": [3.185, 3.185, 5.178], "DD-r²SCAN": [3.171, 3.171, 5.157], "r²SCAN": [3.184, 3.184, 5.184]}, "volume_per_atom_Å3": {"HSE06": 11.37, "DD-r²SCAN": 11.23, "r²SCAN": 11.38}, "bulk_modulus_GPa": {"HSE06": 199, "DD-r²SCAN": 209, "r²SCAN": 196}, "elastic_constants_in_HSE06_GPa": {"C11": 368, "C12": 134, "C13": 96, "C33": 402, "C44": 101, "C66": 117}, "band_gap_eV": {"HSE06": 3.22, "DD-r²SCAN": 3.81, "r²SCAN": 2.37}, "gap_under_pressure_meV_per_GPa": {"HSE06": 38.6, "DD-r²SCAN": 37.6, "r²SCAN": 35.7, "G₀W₀": 46.2}}, "states": [{"charge": 0, "net_spin_μB": 0, "structure_in_HSE06": {"point_group_within_0.1_Å": "m", "in_words": "One O has 3 Ga at 1.95 to 1.97 Å and 1 Cd at 2.28 Å, and lies 0.27 Å from a site of N, which in the perfect crystal has 4 neighbours at a mean 1.95 Å. One Cd has 3 N at 2.15 Å and 1 O at 2.28 Å, and lies on a site of Ga, which in the perfect crystal has 4 neighbours at a mean 1.95 Å.", "nearest_atoms_Å": ["Cd 0.93 0.54 0.38", "O -0.93 -0.54 -0.37", "Ga -0.74 -2.33 0.36", "Ga -2.39 0.53 0.37", "Ga -0.73 -0.42 -2.33", "N 2.65 -0.53 -0.36", "N 0.87 0.50 2.52", "N 0.87 2.55 -0.36"]}, "Bader_charges_and_volumes_in_HSE06": "O -1.35 e and 12.5 Å³; Cd +1.04 e and 15.3 Å³; the perfect host's Ga +1.69 e and 9.1 Å³; the perfect host's N -1.69 e and 13.7 Å³", "elastic_dipole_eV": {"HSE06": [10.2, 10.1, 9.6, 0.0, 0.0, 0.1], "DD-r²SCAN": [10.5, 10.4, 9.8, 0.0, 0.0, 0.1], "r²SCAN": [10.1, 10.0, 9.5, 0.0, 0.0, 0.1]}, "relaxation_volume_Å3": {"HSE06": 8.0, "DD-r²SCAN": 7.9, "r²SCAN": 8.1}, "slopes_of_the_formation_energy": {"meV_per_%_of_biaxial_strain": {"(0 0 1)": {"HSE06": -157, "DD-r²SCAN": -162, "r²SCAN": -156}}, "meV_per_%_of_strain_under_uniaxial_stress": {"[1 0 0], [1 1 0]": {"HSE06": -54, "DD-r²SCAN": -55, "r²SCAN": -53}, "[0 1 0]": {"HSE06": -52, "DD-r²SCAN": -53, "r²SCAN": -52}}}}], "agreement_of_the_methods": "Each of the defect's volumes and slopes has 3 methods. Of the 4 that aren't close to zero, they agree on every sign, and their range is a median 3% of the largest size.", "series_in_HSE06": {"hydrostatic_pressure": {"volume_change_%": [-1.5, 0.0, 1.5], "pressure_GPa": [3.09, 0.0, -2.88], "band_gap_eV": [3.341, 3.225, 3.11], "charge_0": {"change_in_formation_energy_meV": [151, 0, -148], "mean_distance_from_O_to_its_3_nearest_Ga_Å": [1.946, 1.957, 1.967], "mean_distance_from_Cd_to_its_3_nearest_N_Å": [2.138, 2.147, 2.157]}}, "biaxial_strain_on_(0 0 1)": {"strain_%": [-2.0, -1.0, 0.0, 1.0, 2.0], "stress_GPa": [-9.77, -4.71, 0.0, 4.37, 8.4], "volume_change_per_unit_strain": 1.52, "band_gap_eV": [3.321, 3.282, 3.225, 3.094, 2.944], "charge_0": {"change_in_formation_energy_meV": [303, 155, 0, -159, -322], "mean_distance_from_O_to_its_3_nearest_Ga_Å": [1.94, 1.948, 1.957, 1.965, 1.974], "mean_distance_from_Cd_to_its_3_nearest_N_Å": [2.126, 2.137, 2.147, 2.158, 2.169]}}, "uniaxial_stress_along_[1 0 0]_unless_another_is_named": {"strain_%": [-1.0, 0.0, 1.0], "stress_GPa": [-3.15, 0.0, 3.02], "volume_change_per_unit_strain": 0.52, "band_gap_eV": [3.206, 3.225, 3.166], "charge_0": {"direction": ["[0 1 0]", null, "[1 0 0]"], "change_in_formation_energy_meV": [50, 0, -56], "mean_distance_from_O_to_its_3_nearest_Ga_Å": [1.951, 1.957, 1.958], "mean_distance_from_Cd_to_its_3_nearest_N_Å": [2.144, 2.147, 2.151]}}}, "run_times": ["HSE06 relaxation and search for lower states of the perfect supercell, in the DFT code (156 atoms): 30 s on one H200.", "HSE06 relaxation and search for lower states, in the DFT code (156 atoms): 38 s on one H100.", "HSE06 relaxations and searches for lower states under strain of the perfect supercell, in the DFT code, 4 runs (156 atoms): 46 to 88 s each on one H200.", "HSE06 relaxations and searches for lower states under strain, in the DFT code (156 atoms): 206 s on one H100.", "DD-r²SCAN relaxation and search for lower states of the perfect supercell, in the DFT code (156 atoms): 40 s on one H200.", "DD-r²SCAN relaxation and search for lower states, in the DFT code (156 atoms): 50 s on one H100.", "r²SCAN relaxation and search for lower states of the perfect supercell, in the DFT code (156 atoms): 181 s on 8 vCPUs (AMD EPYC).", "r²SCAN relaxation and search for lower states, in the DFT code (156 atoms): 192 s on 8 vCPUs (AMD EPYC 9755)."]}